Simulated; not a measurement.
{"material": "I-42m Cu₂WS₄(001) on F-43m AlSb(100)", "family": "junctions of semiconductors and insulators", "design": {"substrate": "AlSb", "film": "Cu2WS4", "fit": 1}, "method": "One abrupt interface between two stoichiometric slabs in vacuum, at 0 K, with the film strained to the substrate. Indices are on the axes of each space group's standard setting. Each crystal was relaxed beforehand in r²SCAN+rVV10 in VASP. The learned potential PET-MAD ranked its faces and endings, and with D3 chose the arrangement, and but for magnetic metals and some other magnets set the film's thinning and inner displacements and each slab's far face, which DFT holds as they are. r²SCAN+rVV10 in our DFT code (PAW, 480 eV, dipole correction) relaxed up to 6 Å on each side of the interface, and the same atoms of each slab alone, for up to three pairs of endings. The values are those of the pair with the highest work of separation less the cost of its two cuts, which is the potential's less what the bare slabs gain in DFT. Band edges are those of the unstrained bulk crystals in HSE06, plus any spin–orbit shift from r²SCAN in VASP, lined up by the atoms' potentials in each slab's middle, and followed to the interface along any field there.", "check_against_measurements": {"summary": "The valence offsets were compared with published measurements on 103 pairs, whatever face was measured, and the conduction offsets on 40, many of them derived from measured gaps. They were 0.91 and 0.93 eV off (root mean square). Half of the valence offsets were within 0.38 eV, but 19 missed by over 1 eV, and the worst by 3.9 eV. Sorted afterwards, those with a face that is said to be made neutral by a partly filled plane, or with a warning of a field, did no better than predicting no change, and those with a gap of over 6 eV were about 1.2 eV off. The work and the dipole are unchecked. About a fifth of the library was added after this comparison: most of its magnets, ordered alloys and semimetals, every crystal of over 24 atoms, and those with Pr, Nd or a noble gas.", "properties": {"valence offset": {"bar": "missed, with a mean error in a change of 0.92 eV, against a bar of 0.35 and 1.76 for predicting no change", "least_change_taken_as_resolved": "0.95 eV"}, "conduction offset": {"bar": "missed, with a mean error in a change of 0.70 eV, against a bar of 0.35 and 1.42 for predicting no change", "least_change_taken_as_resolved": "0.95 eV"}}}, "known_limit": "Our DFT code often warns that a k-mesh, which is shifted off Γ, lacks the crystal's symmetry. For 107 bulk crystals with that warning, the HSE06 gaps were within 0.1 eV of VASP's. Its effect on the slabs is untested.", "warnings": ["Nothing tests how far the two crystals would react in time, or whether this interface could be grown. Other faces, endings or oxygen contents can give very different values."], "caution": "Some of these results are doubtful; see the notes after them.", "substrate": {"formula": "AlSb", "space_group": "F-43m", "lattice_lengths_A": [6.165, 6.165, 6.165], "face": "(100)", "cells_in_the_ending": 2, "outer_planes_before_relaxing": "Al, Sb₂ at 1.5 Å", "on_the_relaxed_bare_face": "each element's outermost atom lies at a depth of 0.0 Å for Sb and 0.4 Å for Al", "hse06_gap_eV": 1.55, "r2scan_rvv10_gap_without_spin_orbit_coupling_eV": 1.45, "spin_orbit_coupling_included": true, "bare_ionisation_energy_eV": 5.19, "bare_electron_affinity_eV": 3.63}, "film": {"formula": "Cu2WS4", "space_group": "I-42m", "lattice_lengths_A": [5.397, 5.397, 10.104], "face": "(001)", "cells_in_the_ending": 1, "outer_planes_before_relaxing": "S₂, Cu₂W at 1.3 Å, S₂ at 2.6 Å", "on_the_relaxed_bare_face": "each element's outermost atom lies at a depth of 0.0 Å for S, 1.3 Å for W and 1.3 Å for Cu", "note": "The lattice lengths are the unstrained crystal's, and the bare levels the strained film's.", "hse06_gap_eV": 2.3, "r2scan_rvv10_gap_without_spin_orbit_coupling_eV": 1.61, "spin_orbit_coupling_included": true, "bare_ionisation_energy_eV": 6.29, "bare_electron_affinity_eV": 3.99}, "fit": "5 cells of Cu₂WS₄(001) on 8 of AlSb(100), with [120] along [001], in 152.0 Å² and 268 atoms; the film is strained by +2.2% and +2.2% in the plane and −2.5% along its normal", "values": {"valence_offset_eV": -1.78, "conduction_offset_eV": -1.03, "work_of_separation_J_per_m2": 0.27, "shortest_distance_across_A": 2.48, "interface_dipole_eV": -0.68, "alignment": "staggered (type II), with the lower conduction edge in Cu₂WS₄ and the higher valence edge in AlSb"}, "standard_errors": {}, "definitions": {"valence_offset_eV": "The film's valence edge less the substrate's.", "conduction_offset_eV": "The film's conduction edge less the substrate's.", "work_of_separation_J_per_m2": "The energy to part the interface into two relaxed slabs, with the film still strained.", "shortest_distance_across_A": "The shortest distance between an atom of the substrate and one of the film.", "interface_dipole_eV": "How far joining raises the film's levels against the substrate's, from where a common vacuum level puts them."}, "search": ["the learned potential PET-MAD, with D3's dispersion, relaxed 32 placings of 2 pairs of endings, and has a work of separation of 0.36 J/m² for this one", "AlSb(100) is made neutral by a partly filled outer plane, and ends, before relaxing and in 2 cells of its face, in Al, Sb₂ at 1.5 Å", "Cu₂WS₄ ends, before relaxing and in one cell of its face, in S₂, Cu₂W at 1.3 Å, S₂ at 2.6 Å"], "other_endings": ["in the same DFT with AlSb ending in Sb, Al₂ at 1.5 Å, which ranks 0.38 J/m² behind: valence offset −0.74 eV, conduction offset +0.00 eV, dipole +0.37 eV and work of separation 0.19 J/m², with a bare ionisation energy of 5.18 eV for AlSb and S–Sb nearest across (its joined cell's furthest atom, of Al, moved 1.74 Å; less sure, for states deep in a bare slab's gap, a rearranged joined cell and a rearranged bare slab)"], "bonding": "shortest distance across 2.48 Å (S–Al, the film's atom first); contacts within 1.17 times their covalent radii and 0.7 Å of both atoms' shortest: S–Al 2.6 per nm² at 2.48–2.51 Å", "structure": {"cell_A": [[8.719, 8.719, 0.0], [-8.719, 8.719, 0.0], [0.0, 0.0, 56.0]], "symbols": "Al Sb Sb Al Al Sb Sb Al Al Sb Sb Al Al Sb Sb Al Al Sb Sb Al Al Sb Sb Al Al Sb Sb Al Al Sb Sb Al Al Sb Sb Al Al Sb Sb Al Al Sb Sb Al Al Sb Sb Al Al Sb Sb Al Al Sb Sb Al Al Sb Sb Al Al Sb Sb Al Al Sb Sb Al Al Sb Sb Al Al Sb Sb Al Al Sb Sb Al Al Sb Sb Al Al Sb Sb Al Al Sb Sb Al Al Sb Sb Al Al Sb Sb Al Al Sb Sb Al Al Sb Sb Al Al Sb Sb Al Al Sb Sb Al Al Sb Sb Al Al Sb Sb Al Al Sb Sb Al S S Cu Cu W S S S S Cu Cu W S S S S Cu Cu W S S S S Cu Cu W S S S S Cu Cu W S S S S Cu Cu W S S S S Cu Cu W S S S S Cu Cu W S S S S Cu Cu W S S S S Cu Cu W S S S S Cu Cu W S S S S Cu Cu W S S S S Cu Cu W S S S S Cu Cu W S S S S Cu Cu W S S S S Cu Cu W S S S S Cu Cu W S S S S Cu Cu W S S S S Cu Cu W S S S S Cu Cu W S S", "substrate_atoms": 128, "positions_from_the_learned_potential_A": [[0.01, 0.04, 7.68], [1.92, 4.37, 6.94], [-1.9, 4.37, 6.94], [-6.52, 10.91, 8.52], [-2.18, 2.19, 8.52], [0.01, 2.14, 10.12], [0.01, 6.58, 10.12], [-0.0, 0.0, 11.65], [-0.0, 4.36, 11.65], [2.18, 4.36, 13.2], [-2.18, 4.36, 13.2], [-6.54, 10.9, 14.74], [-2.18, 2.18, 14.74], [0.0, 2.18, 16.28], [0.0, 6.54, 16.28], [0.0, 0.0, 17.82], [-0.0, 4.36, 17.82], [2.18, 4.36, 19.36], [-2.18, 4.36, 19.36], [-6.54, 10.9, 20.9], [-2.18, 2.18, 20.9], [0.0, 2.18, 22.44], [0.0, 6.54, 22.44], [0.0, 0.0, 23.98], [-0.0, 4.36, 23.98], [2.18, 4.34, 25.51], [-2.17, 4.37, 25.52], [2.17, 2.18, 27.13], [-2.16, 2.19, 27.1], [-0.01, 1.74, 28.67], [0.04, 6.66, 28.65], [0.43, 4.18, 29.37], [-4.35, 4.4, 7.68], [-2.44, 8.73, 6.94], [-6.26, 8.73, 6.94], [-2.16, 6.55, 8.52], [-6.54, 6.55, 8.52], [-4.35, 6.5, 10.12], [-4.35, 10.94, 10.12], [-4.36, 4.36, 11.65], [-4.36, 8.72, 11.65], [-2.18, 8.72, 13.2], [-6.54, 8.72, 13.2], [-2.18, 6.54, 14.74], [-6.54, 6.54, 14.74], [-4.36, 6.54, 16.28], [-4.36, 10.9, 16.28], [-4.36, 4.36, 17.82], [-4.36, 8.72, 17.82], [-2.18, 8.72, 19.36], [-6.54, 8.72, 19.36], [-2.18, 6.54, 20.9], [-6.54, 6.54, 20.9], [-4.36, 6.54, 22.44], [-4.36, 10.9, 22.44], [-4.36, 4.36, 23.98], [-4.36, 8.72, 23.98], [-2.19, 8.7, 25.52], [-6.54, 8.73, 25.51], [-2.18, 6.53, 27.11], [2.18, 15.25, 27.05], [-4.39, 6.4, 28.65], [-4.36, 11.33, 28.67], [-4.78, 8.88, 29.37], [4.37, 4.4, 7.68], [6.27, 8.73, 6.94], [2.46, 8.73, 6.94], [-2.16, 15.27, 8.52], [2.18, 6.55, 8.52], [4.37, 6.5, 10.12], [4.37, 10.94, 10.12], [4.36, 4.36, 11.65], [4.36, 8.72, 11.65], [6.54, 8.72, 13.2], [2.18, 8.72, 13.2], [-2.18, 15.26, 14.74], [2.18, 6.54, 14.74], [4.36, 6.54, 16.28], [4.36, 10.9, 16.28], [4.36, 4.36, 17.82], [4.36, 8.72, 17.82], [6.54, 8.72, 19.36], [2.18, 8.72, 19.36], [-2.18, 15.26, 20.9], [2.18, 6.54, 20.9], [4.36, 6.54, 22.44], [4.36, 10.9, 22.44], [-4.36, 13.08, 23.98], [4.36, 8.72, 23.98], [6.54, 8.72, 25.53], [2.19, 8.71, 25.49], [-2.18, 15.26, 27.1], [2.19, 6.54, 27.06], [4.35, 6.49, 28.66], [4.34, 11.4, 28.57], [4.05, 8.99, 29.41], [0.01, 8.76, 7.68], [1.92, 13.09, 6.94], [-1.9, 13.09, 6.94], [2.2, 10.91, 8.52], [-2.18, 10.91, 8.52], [0.01, 10.86, 10.12], [0.01, 15.3, 10.12], [-0.0, 8.72, 11.65], [-0.0, 13.08, 11.65], [2.18, 13.08, 13.2], [-2.18, 13.08, 13.2], [2.18, 10.9, 14.74], [-2.18, 10.9, 14.74], [0.0, 10.9, 16.28], [-0.0, 15.26, 16.28], [0.0, 8.72, 17.82], [-0.0, 13.08, 17.82], [2.18, 13.08, 19.36], [-2.18, 13.08, 19.36], [2.18, 10.9, 20.9], [-2.18, 10.9, 20.9], [-0.0, 10.9, 22.44], [-0.0, 15.26, 22.44], [-0.0, 8.72, 23.98], [-0.0, 13.08, 23.98], [2.17, 13.07, 25.49], [-2.18, 13.07, 25.53], [2.17, 10.9, 27.06], [-2.2, 10.88, 27.1], [0.01, 10.39, 28.57], [0.02, 15.3, 28.65], [0.32, 12.8, 29.39], [-3.1, 8.37, 49.06], [-4.75, 11.67, 49.06], [-3.05, 12.64, 47.78], [-6.54, 10.9, 47.79], [-3.93, 10.02, 47.8], [-2.28, 10.84, 46.52], [-5.57, 9.2, 46.53], [-4.85, 11.86, 44.06], [-3.01, 8.18, 44.06], [-6.54, 10.89, 42.8], [-3.05, 12.64, 42.8], [3.05, 4.79, 42.8], [-5.76, 9.1, 41.55], [-2.09, 10.94, 41.54], [-3.11, 8.37, 39.13], [-4.75, 11.67, 39.13], [-3.05, 12.64, 37.87], [-6.54, 10.89, 37.88], [-3.93, 10.02, 37.88], [-2.27, 10.84, 36.62], [-5.57, 9.2, 36.62], [-4.91, 11.81, 34.12], [-3.05, 8.2, 34.21], [-6.54, 10.89, 32.77], [-3.06, 12.6, 32.98], [3.07, 4.8, 32.88], [-5.73, 9.06, 31.55], [-2.1, 10.95, 31.68], [2.13, 6.63, 49.06], [0.48, 9.92, 49.06], [2.18, 10.89, 47.78], [-1.31, 9.15, 47.79], [1.3, 8.27, 47.8], [2.95, 9.1, 46.52], [-0.34, 7.45, 46.53], [0.38, 10.11, 44.06], [2.22, 6.44, 44.06], [-1.31, 9.15, 42.8], [2.18, 10.89, 42.8], [-0.44, 11.76, 42.8], [-0.53, 7.36, 41.55], [3.14, 9.2, 41.54], [2.13, 6.63, 39.13], [0.48, 9.93, 39.13], [2.18, 10.89, 37.87], [-1.31, 9.15, 37.88], [1.31, 8.28, 37.88], [2.96, 9.1, 36.62], [-0.34, 7.45, 36.62], [0.43, 10.15, 34.13], [2.24, 6.42, 34.17], [-1.34, 9.18, 32.99], [2.18, 10.89, 32.81], [-0.45, 11.78, 32.91], [-0.56, 7.4, 31.72], [3.12, 9.09, 31.58], [3.87, 11.86, 49.06], [2.23, 15.15, 49.06], [-4.79, 7.4, 47.78], [0.43, 14.38, 47.79], [3.05, 13.51, 47.8], [-4.03, 5.61, 46.52], [1.4, 12.68, 46.53], [-6.59, 6.63, 44.06], [3.97, 11.67, 44.06], [0.44, 14.38, 42.8], [-4.8, 7.4, 42.8], [-7.41, 8.28, 42.8], [1.21, 12.59, 41.55], [-3.83, 5.71, 41.54], [3.87, 11.86, 39.13], [2.22, 15.16, 39.13], [-4.8, 7.41, 37.87], [0.43, 14.38, 37.88], [3.05, 13.51, 37.88], [-4.02, 5.61, 36.62], [1.4, 12.69, 36.62], [-6.61, 6.65, 34.16], [3.92, 11.64, 34.12], [0.39, 14.4, 32.94], [-4.81, 7.38, 32.92], [-7.43, 8.27, 32.88], [1.24, 12.69, 31.58], [-3.8, 5.66, 31.72], [0.38, 1.4, 49.06], [-1.26, 4.69, 49.06], [0.44, 5.66, 47.78], [-3.05, 3.92, 47.79], [-0.44, 3.04, 47.8], [1.2, 3.86, 46.52], [-2.08, 2.22, 46.53], [-1.36, 4.88, 44.06], [0.48, 1.21, 44.06], [-3.05, 3.92, 42.8], [0.43, 5.66, 42.8], [-2.18, 6.53, 42.8], [6.45, 10.84, 41.55], [1.4, 3.97, 41.54], [0.38, 1.4, 39.13], [-1.26, 4.7, 39.13], [0.44, 5.66, 37.87], [-3.05, 3.92, 37.88], [-0.44, 3.05, 37.88], [1.21, 3.87, 36.62], [-2.09, 2.22, 36.62], [-1.31, 4.87, 34.22], [0.54, 1.25, 34.12], [-3.01, 3.88, 32.99], [0.44, 5.69, 32.92], [-2.18, 6.53, 32.99], [6.46, 10.83, 31.68], [1.36, 4.0, 31.55], [-1.36, 13.6, 49.06], [5.71, 8.18, 49.06], [7.42, 9.15, 47.78], [3.92, 7.41, 47.79], [-2.18, 15.25, 47.8], [-0.54, 16.07, 46.52], [4.89, 5.71, 46.53], [5.61, 8.37, 44.06], [-1.26, 13.41, 44.06], [3.92, 7.41, 42.8], [7.41, 9.15, 42.8], [4.79, 10.02, 42.8], [4.7, 5.61, 41.55], [-0.34, 16.17, 41.54], [-1.36, 13.6, 39.13], [5.71, 8.18, 39.13], [7.41, 9.15, 37.87], [3.92, 7.4, 37.88], [-2.18, 15.25, 37.88], [-0.53, 16.07, 36.62], [4.89, 5.71, 36.62], [5.61, 8.38, 34.2], [-1.26, 13.4, 34.2], [3.97, 7.38, 32.94], [7.42, 9.18, 32.99], [4.8, 10.0, 32.91], [4.75, 5.59, 31.69], [-0.4, 16.19, 31.69]], "relaxed_positions_A": [[0.01, 0.04, 7.68], [1.92, 4.37, 6.94], [-1.9, 4.37, 6.94], [-6.52, 10.91, 8.52], [-2.18, 2.19, 8.52], [0.01, 2.14, 10.12], [0.01, 6.58, 10.12], [0.0, 0.0, 11.65], [0.0, 4.36, 11.65], [2.18, 4.36, 13.2], [-2.18, 4.36, 13.2], [-6.54, 10.9, 14.74], [-2.18, 2.18, 14.74], [0.0, 2.18, 16.28], [0.0, 6.54, 16.28], [0.0, 0.0, 17.82], [0.0, 4.36, 17.82], [2.18, 4.36, 19.36], [-2.18, 4.36, 19.36], [-6.54, 10.9, 20.9], [-2.18, 2.18, 20.9], [0.0, 2.18, 22.44], [0.0, 6.54, 22.44], [0.0, 0.0, 23.98], [0.0, 4.36, 23.98], [2.18, 4.33, 25.51], [-2.17, 4.36, 25.52], [2.18, 2.18, 27.12], [-2.15, 2.2, 27.1], [-0.01, 1.75, 28.71], [0.03, 6.68, 28.65], [0.45, 4.21, 29.26], [-4.35, 4.4, 7.68], [-2.44, 8.73, 6.94], [-6.26, 8.73, 6.94], [-2.16, 6.55, 8.52], [-6.54, 6.55, 8.52], [-4.35, 6.5, 10.12], [-4.35, 10.94, 10.12], [-4.36, 4.36, 11.65], [-4.36, 8.72, 11.65], [-2.18, 8.72, 13.2], [-6.54, 8.72, 13.2], [-2.18, 6.54, 14.74], [-6.54, 6.54, 14.74], [-4.36, 6.54, 16.28], [-4.36, 10.9, 16.28], [-4.36, 4.36, 17.82], [-4.36, 8.72, 17.82], [-2.18, 8.72, 19.36], [-6.54, 8.72, 19.36], [-2.18, 6.54, 20.9], [-6.54, 6.54, 20.9], [-4.36, 6.54, 22.44], [-4.36, 10.9, 22.44], [-4.36, 4.36, 23.98], [-4.36, 8.72, 23.98], [-2.19, 8.71, 25.52], [-6.54, 8.74, 25.51], [-2.18, 6.54, 27.08], [2.21, 15.27, 27.03], [-4.39, 6.39, 28.65], [-4.35, 11.32, 28.71], [-4.81, 8.86, 29.26], [4.37, 4.4, 7.68], [6.27, 8.73, 6.94], [2.46, 8.73, 6.94], [-2.16, 15.27, 8.52], [2.18, 6.55, 8.52], [4.37, 6.5, 10.12], [4.37, 10.94, 10.12], [4.36, 4.36, 11.65], [4.36, 8.72, 11.65], [6.54, 8.72, 13.2], [2.18, 8.72, 13.2], [-2.18, 15.26, 14.74], [2.18, 6.54, 14.74], [4.36, 6.54, 16.28], [4.36, 10.9, 16.28], [4.36, 4.36, 17.82], [4.36, 8.72, 17.82], [6.54, 8.72, 19.36], [2.18, 8.72, 19.36], [-2.18, 15.26, 20.9], [2.18, 6.54, 20.9], [4.36, 6.54, 22.44], [4.36, 10.9, 22.44], [-4.36, 13.08, 23.98], [4.36, 8.72, 23.98], [6.53, 8.73, 25.54], [2.19, 8.72, 25.5], [-2.18, 15.26, 27.08], [2.16, 6.53, 27.03], [4.33, 6.45, 28.66], [4.36, 11.41, 28.61], [4.09, 8.97, 29.27], [0.01, 8.76, 7.68], [1.92, 13.09, 6.94], [-1.9, 13.09, 6.94], [2.2, 10.91, 8.52], [-2.18, 10.91, 8.52], [0.01, 10.86, 10.12], [0.01, 15.3, 10.12], [0.0, 8.72, 11.65], [0.0, 13.08, 11.65], [2.18, 13.08, 13.2], [-2.18, 13.08, 13.2], [2.18, 10.9, 14.74], [-2.18, 10.9, 14.74], [0.0, 10.9, 16.28], [0.0, 15.26, 16.28], [0.0, 8.72, 17.82], [0.0, 13.08, 17.82], [2.18, 13.08, 19.36], [-2.18, 13.08, 19.36], [2.18, 10.9, 20.9], [-2.18, 10.9, 20.9], [0.0, 10.9, 22.44], [0.0, 15.26, 22.44], [0.0, 8.72, 23.98], [0.0, 13.08, 23.98], [2.17, 13.07, 25.5], [-2.18, 13.07, 25.54], [2.18, 10.9, 27.06], [-2.21, 10.88, 27.1], [0.0, 10.38, 28.61], [0.03, 15.34, 28.66], [0.28, 12.82, 29.27], [-3.1, 8.37, 49.09], [-4.75, 11.67, 49.08], [-3.05, 12.64, 47.81], [-6.54, 10.9, 47.81], [-3.93, 10.02, 47.83], [-2.29, 10.84, 46.55], [-5.57, 9.2, 46.56], [-4.85, 11.86, 44.08], [-3.01, 8.18, 44.08], [-6.54, 10.89, 42.82], [-3.06, 12.64, 42.83], [3.05, 4.79, 42.83], [-5.76, 9.1, 41.57], [-2.09, 10.94, 41.57], [-3.11, 8.37, 39.16], [-4.75, 11.67, 39.16], [-3.05, 12.64, 37.9], [-6.54, 10.89, 37.9], [-3.93, 10.02, 37.9], [-2.28, 10.84, 36.65], [-5.58, 9.2, 36.64], [-4.87, 11.77, 34.1], [-3.06, 8.22, 34.27], [-6.54, 10.89, 32.73], [-3.05, 12.62, 32.94], [3.07, 4.78, 32.92], [-5.74, 9.03, 31.55], [-2.04, 10.97, 31.67], [2.13, 6.63, 49.09], [0.48, 9.92, 49.08], [2.18, 10.89, 47.81], [-1.31, 9.15, 47.81], [1.3, 8.27, 47.83], [2.95, 9.09, 46.55], [-0.34, 7.45, 46.56], [0.38, 10.11, 44.08], [2.22, 6.44, 44.08], [-1.31, 9.15, 42.82], [2.18, 10.89, 42.83], [-0.44, 11.76, 42.83], [-0.53, 7.36, 41.57], [3.14, 9.2, 41.57], [2.12, 6.63, 39.16], [0.48, 9.93, 39.16], [2.18, 10.89, 37.9], [-1.31, 9.15, 37.9], [1.3, 8.28, 37.9], [2.96, 9.1, 36.65], [-0.34, 7.45, 36.64], [0.44, 10.14, 34.17], [2.25, 6.41, 34.2], [-1.33, 9.18, 33.01], [2.18, 10.89, 32.81], [-0.44, 11.8, 32.97], [-0.58, 7.38, 31.77], [3.18, 9.12, 31.6], [3.87, 11.86, 49.09], [2.22, 15.15, 49.08], [-4.79, 7.4, 47.81], [0.43, 14.38, 47.81], [3.05, 13.51, 47.83], [-4.03, 5.61, 46.55], [1.4, 12.68, 46.56], [-6.59, 6.63, 44.08], [3.97, 11.67, 44.08], [0.43, 14.38, 42.82], [-4.8, 7.4, 42.83], [-7.42, 8.28, 42.83], [1.21, 12.59, 41.57], [-3.83, 5.71, 41.57], [3.87, 11.86, 39.16], [2.22, 15.16, 39.16], [-4.8, 7.41, 37.9], [0.43, 14.38, 37.9], [3.05, 13.51, 37.9], [-4.02, 5.61, 36.65], [1.4, 12.69, 36.64], [-6.61, 6.66, 34.2], [3.91, 11.65, 34.17], [0.39, 14.41, 32.95], [-4.8, 7.39, 32.94], [-7.43, 8.29, 32.92], [1.18, 12.67, 31.6], [-3.78, 5.69, 31.77], [0.38, 1.4, 49.09], [-1.26, 4.69, 49.08], [0.44, 5.66, 47.81], [-3.05, 3.92, 47.81], [-0.44, 3.04, 47.83], [1.2, 3.86, 46.55], [-2.09, 2.22, 46.56], [-1.36, 4.88, 44.08], [0.48, 1.21, 44.08], [-3.05, 3.92, 42.82], [0.43, 5.66, 42.83], [-2.18, 6.53, 42.83], [6.44, 10.84, 41.57], [1.4, 3.97, 41.57], [0.38, 1.4, 39.16], [-1.26, 4.7, 39.16], [0.43, 5.66, 37.9], [-3.06, 3.92, 37.9], [-0.44, 3.05, 37.9], [1.21, 3.87, 36.65], [-2.09, 2.22, 36.64], [-1.31, 4.85, 34.27], [0.51, 1.3, 34.1], [-3.03, 3.89, 33.01], [0.43, 5.67, 32.95], [-2.18, 6.53, 33.08], [6.39, 10.82, 31.67], [1.38, 4.04, 31.55], [-1.36, 13.6, 49.09], [5.71, 8.18, 49.08], [7.41, 9.15, 47.81], [3.92, 7.41, 47.81], [-2.19, 15.25, 47.83], [-0.54, 16.07, 46.55], [4.89, 5.71, 46.56], [5.61, 8.37, 44.08], [-1.26, 13.41, 44.08], [3.92, 7.41, 42.82], [7.41, 9.15, 42.83], [4.79, 10.02, 42.83], [4.7, 5.61, 41.57], [-0.34, 16.17, 41.57], [-1.36, 13.6, 39.16], [5.71, 8.18, 39.16], [7.41, 9.15, 37.9], [3.92, 7.4, 37.9], [-2.18, 15.25, 37.9], [-0.53, 16.07, 36.65], [4.89, 5.71, 36.64], [5.64, 8.34, 34.22], [-1.28, 13.44, 34.22], [3.96, 7.37, 32.95], [7.4, 9.16, 32.94], [4.79, 9.99, 32.97], [4.69, 5.61, 31.65], [-0.33, 16.18, 31.65]], "largest_force_eV_per_A": 0.028}, "notes_on_the_results": {"warnings": ["The slab of AlSb carries a field, by which its levels are put 0.15 eV higher at the interface than in its middle. The values are less sure for that.", "Alone, the slab of AlSb has states deep in its gap, as a face that isn't fully reconstructed does. Its bare levels, the dipole and the work may therefore be far from a real surface's, and so may the line-up where the crystals hardly bond.", "In the slab of Cu₂WS₄, the elements' potentials have shifted from the bulk's by amounts that differ by 0.29 eV, and their mean places its edges.", "Alone, the slab of AlSb has rearranged, moving an atom of Al by 1.8 Å. Its bare levels are that slab's, and the work is measured against it."]}, "run_times": ["structure search with the learned potential PET-MAD and D3 (268 atoms): 452 s on 16 vCPUs (AMD EPYC).", "r²SCAN+rVV10 potentials and edges of a bulk crystal in our DFT code, 2 runs (2 to 7 atoms): 8 to 9 s each on 16 vCPUs (AMD EPYC).", "HSE06 band edges of a bulk crystal in our DFT code, 2 runs (2 to 7 atoms): 12 to 15 s each on 16 vCPUs (AMD EPYC).", "r²SCAN+rVV10 relaxation of a slab in our DFT code (268 atoms): 1,614 s on 60 vCPUs (Intel Xeon).", "r²SCAN+rVV10 single point of a slab in our DFT code (268 atoms): 311 s on 60 vCPUs (Intel Xeon).", "r²SCAN+rVV10 relaxation of a slab in our DFT code, 4 runs (128 to 268 atoms): 111 to 3,884 s each on 16 vCPUs (Intel Xeon).", "r²SCAN+rVV10 single point of a slab in our DFT code, 4 runs (128 to 268 atoms): 91 to 559 s each on 16 vCPUs (AMD EPYC, Intel Xeon).", "r²SCAN+rVV10 relaxation of a slab in our DFT code, with no result as it stopped with an error, 2 runs: 610 to 664 s each on 16 vCPUs (Intel Xeon).", "r²SCAN+rVV10 single point of a slab in our DFT code, with no result as it stopped with an error, 2 runs: 700 to 924 s each on 16 vCPUs (Intel Xeon)."]}